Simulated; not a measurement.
{"series": "Thermal ALD on η₂-CuAl(001) with Al(C2H5)3", "what_changes": "the metal's precursor", "about": "These values are gathered from the members' own records, and the series may have further members that aren't given here. A pair of members is compared in the methods that have both. The methods disagree on it if two put it in opposite orders, each by more than any stated margin, and it's otherwise too close to tell if one is within that margin. Signs are counted likewise. A percentage is null where the mean size is within the margin. Agreement between methods doesn't show that they're right.", "quantities": [{"quantity": "the lowest temperature at which the film grows, limited or not, in K", "methods_and_checks": ["Our own mean-field simulations of thermal ALD on one face of the film, every 25 °C from 50 to 650 °C, with rate constants from plane-wave DFT: rev-vdW-DF2's structures and vibrations, and each functional's single points. Doses are 10 Pa of the precursor for 2 s and 100 Pa of each co-reactant for 10 s. optB88-vdW is close kin to rev-vdW-DF2, and RPBE has no dispersion, which can give a molecule a false barrier to landing. The model has only the film's own surface and buries free carbon only where a quantity says so, so it can miss the decomposition that ends a real window. It assumes that by-products never return, so that an uphill cycle can run, that a dose of Si or B limits itself, and that just one layer of a compound film can react in a cycle, and mixes freely. It also assumes that H and a co-reactant's own species don't crowd the precursor's, though in DFT's layers they do. Many windows rest on that, so a note gives rev-vdW-DF2's value with shared crowding where it differs. Each cycle has its own list of steps, whose choice can change a carbon-bearing precursor's growth hundreds of times, and decide whether there is any. A full layer can jam, since a step's products need their whole size in it, which can give a false lack of growth. Growth can be very sensitive to those sizes: making one residue 7% smaller cut one cycle's a hundredfold, and giving fragments that differ only in H their own sizes, in place of one, moved some onsets by over 200 K, in several functionals alike. Growth counts as the film's where it's near its composition, the precursor doesn't go on depositing with its residues, and no one foreign solid stays favoured, with over one atom a nm² of its foreign elements on the face, through all the doses (in unlimited growth, the precursor's) of the last cycle, or of most of the last ones where they swing. One usually is after some dose, so a real film may be impure. Growth doesn't count as self-limited where a longer dose of the precursor, or of a co-reactant with Al or Zn, was found to raise the deposit steeply, to several layers. All four functionals put every checked deposition from a halide, a carbonyl or RuO4 too far uphill, by about half of its enthalpy's mean size, so a lack of growth, or etching, may be false even where they agree. This model missed our pass mark against published processes (70% of each outcome right, and temperatures within 50 K, better than guessing their median and 75% in order). So did an earlier version, whose cases guided its changes. It ran at its own doses, on flat faces, and is fitted to no case, but wasn't built blind to any. Growth counted, self-limited or not, at any temperature that the paper tried, unless one foreign solid stayed favoured. The figures are rev-vdW-DF2's. Its new cases are too few for a pass. Of 6 processes that grew the metal, it grew it in 3, but all of those are just old cases with one more dose. In 6 that grew an oxide or a nitride, it grew no metal, but nothing else either. For 7 precursors, its temperatures of decomposition were a mean 219 K from the published ones (42% of the absolute temperature; +162 K with its sign), or 120 K (23%; +40 K) if their carbon can become graphite, against 85 K for guessing their median. Many of the published ones are only upper bounds, and one is disputed. On the old cases, which are no test of the changes, it grew the metal in 19 of the 24 that did (RPBE in 4, and rev-vdW-DF2 in 2 if every adsorbate crowds every other), and wrongly in 3 of the 11 that didn't. It was off by 78 K (16%; +58 K) in 18 lowest reported temperatures of growth, against 47 K for guessing, and by 267 K (50%; +255 K) in 8 of decomposition, or 126 K (24%; +37 K) with graphite, against 86 K. Temperatures outside 50 to 650 °C count as those ends, and without graphite 9 of the 15 precursors didn't decompose below 650 °C. Most of the processes that grew the metal burn the ligands of Ru, Rh or Ir, and none confirms the model's growth from a chloride, or of a silicide or an aluminide. The model also missed our pass mark on published processes for Co, Cu, Ni, Pt, W and four nitrides, with no silicide or aluminide among them. They were listed beforehand, but the model was then changed after runs on closely related cycles, and a few weren't calculated. In rev-vdW-DF2 it grew the metal in 13 of 15 that did (7 if every adsorbate crowds every other, and 4 in RPBE), though two of those were only a Cu precursor's own decomposition. The count stayed at 13 until more of nitrogen's steps were added, which made it 14, but that came after these results had been seen, so the gain is no test. It grew the metal in just 2 of 12 more that had been set aside as poorer tests. It grew a conducting nitride in 2 of 10 that did, and only from 450 °C. Of 28 that gave an oxide, another nitride or nothing, it wrongly grew the conductor in 11 (4 with that crowding), and nothing in 14. With O₂ or O₃ as the only co-reactant, all 12 processes of Co, Cu, Ni and W really gave oxides, but it gave the metal in 7. It was off by a mean 122 K (23% of the absolute temperature; +89 K with its sign) in 11 lowest reported temperatures of growth, most of all on the nitrides, against 79 K for guessing their median. In 11 temperatures of decomposition, many only bounds and none on Cu or Ni, it was off by 264 K (51%; +264 K), or 135 K (26%; +84 K) with graphite, against 66 K. Those figures count as 650 °C the 2 that didn't grow below that, and the 7 that didn't decompose (1 with graphite)."], "members": [{"member": "Cu(P(CH3)3)(acac)", "note": "None up to 923 K in rev-vdW-DF2, r²SCAN+rVV10, optB88-vdW and RPBE. The cycles already deposit from 748 K in rev-vdW-DF2 (solid Al2O3), and only the favouring of that solid keeps this from counting. How much of it would form wasn't calculated. Any metal from the precursor by itself grows at this compound face's rates, though it would soon cover the face, so such growth may be false. The precursor's carbon has no sink in the model's main runs, so any that stays shuts the face, and limits the growth by assumption. A lack of deposition by the precursor alone, or a window's upper end, is therefore no sign that it's stable. In the other limit, if its carbon can also become graphite with no barrier, which may be too easy, the precursor alone still stops up to 650 °C in rev-vdW-DF2. Other residues, or fragments that don't reach bare C, can still shut the face, so that is no sign of stability either. Near or below the simulated amounts of O*, DFT's layers rebuild the face or react, so their saturation is unsure, and a real face may go on reacting."}, {"member": "Cu(P(CH3)3)Cp", "note": "None up to 923 K in rev-vdW-DF2, r²SCAN+rVV10, optB88-vdW and RPBE. The cycles already deposit from 598 K in rev-vdW-DF2 (solid C), 598 K in r²SCAN+rVV10 (solid C), 673 K in optB88-vdW (solid C) and 598 K in RPBE (solid C), and only the favouring of that solid keeps this from counting. How much of it would form wasn't calculated. As the precursor lands, a ligand already lets go of much of its hold on the metal, so its binding includes that, and its first barriers aren't those of the whole molecule. Whether a search finds such a form is partly chance, and can make similar precursors' binding differ by over 2 eV. The precursor's carbon has no sink in the model's main runs, so any that stays shuts the face, and limits the growth by assumption. A lack of deposition by the precursor alone, or a window's upper end, is therefore no sign that it's stable. In the other limit, if its carbon can also become graphite with no barrier, which may be too easy, the precursor alone first goes on depositing at 475 °C in rev-vdW-DF2. Only bare C atoms and chains become graphite, so any other fragments can jam the face, and delay that by over 100 K. At 300 to 400 °C in optB88-vdW the cycles don't settle, but swing, and their mean is given. Such swings need the model's uniform layer, and may not be real. In rev-vdW-DF2 at 325 to 400 °C a dose converts or removes nearly all of the main solid in the one layer within reach, so with a deeper reach it might go on."}, {"member": "Cu(acac)2", "note": "None up to 923 K in rev-vdW-DF2, r²SCAN+rVV10, optB88-vdW and RPBE. Any metal from the precursor by itself grows at this compound face's rates, though it would soon cover the face, so such growth may be false. As the precursor lands, a ligand already lets go of much of its hold on the metal, so its binding includes that, and its first barriers aren't those of the whole molecule. Whether a search finds such a form is partly chance, and can make similar precursors' binding differ by over 2 eV. The precursor's carbon has no sink in the model's main runs, so any that stays shuts the face, and limits the growth by assumption. A lack of deposition by the precursor alone, or a window's upper end, is therefore no sign that it's stable. In the other limit, if its carbon can also become graphite with no barrier, which may be too easy, the precursor alone still stops up to 650 °C in rev-vdW-DF2. Other residues, or fragments that don't reach bare C, can still shut the face, so that is no sign of stability either. Near or below the simulated amounts of O*, DFT's layers rebuild the face or react, so their saturation is unsure, and a real face may go on reacting."}, {"member": "Cu(dmap)2", "note": "None up to 923 K in rev-vdW-DF2, r²SCAN+rVV10, optB88-vdW and RPBE. The cycles already deposit from 523 K in rev-vdW-DF2 (solid C), 498 K in r²SCAN+rVV10 (solid C) and 498 K in optB88-vdW (solid C), and only the favouring of that solid keeps this from counting. How much of it would form wasn't calculated. Any metal from the precursor by itself grows at this compound face's rates, though it would soon cover the face, so such growth may be false. As the precursor lands, a ligand already lets go of much of its hold on the metal, so its binding includes that, and its first barriers aren't those of the whole molecule. Whether a search finds such a form is partly chance, and can make similar precursors' binding differ by over 2 eV. The precursor's carbon has no sink in the model's main runs, so any that stays shuts the face, and limits the growth by assumption. A lack of deposition by the precursor alone, or a window's upper end, is therefore no sign that it's stable. In the other limit, if its carbon can also become graphite with no barrier, which may be too easy, the precursor alone first goes on depositing at 175 °C in rev-vdW-DF2. Only bare C atoms and chains become graphite, so any other fragments can jam the face, and delay that by over 100 K. At 150 °C in rev-vdW-DF2, where no growth is given, Cu starts to deposit within 200 more cycles, though perhaps not as the pure film. A functional was run so long at one temperature at most, so growth may start late at others too. In rev-vdW-DF2 at 250 to 300 °C a dose converts or removes nearly all of the main solid in the one layer within reach, so with a deeper reach it might go on. Near or below the simulated amounts of O*, DFT's layers rebuild the face or react, so their saturation is unsure, and a real face may go on reacting."}, {"member": "Cu(hfac)(cod)", "note": "None up to 923 K in rev-vdW-DF2, r²SCAN+rVV10, optB88-vdW and RPBE. As the precursor lands, a ligand already lets go of much of its hold on the metal, so its binding includes that, and its first barriers aren't those of the whole molecule. Whether a search finds such a form is partly chance, and can make similar precursors' binding differ by over 2 eV. The precursor's carbon has no sink in the model's main runs, so any that stays shuts the face, and limits the growth by assumption. A lack of deposition by the precursor alone, or a window's upper end, is therefore no sign that it's stable. In the other limit, if its carbon can also become graphite with no barrier, which may be too easy, the precursor alone still stops up to 650 °C in rev-vdW-DF2. Other residues, or fragments that don't reach bare C, can still shut the face, so that is no sign of stability either. Near or below the simulated amounts of F*, DFT's layers rebuild the face or react, so their saturation is unsure, and a real face may go on reacting."}, {"member": "Cu(hfac)(vtms)", "note": "None up to 923 K in rev-vdW-DF2, r²SCAN+rVV10, optB88-vdW and RPBE. As the precursor lands, a ligand already lets go of much of its hold on the metal, so its binding includes that, and its first barriers aren't those of the whole molecule. Whether a search finds such a form is partly chance, and can make similar precursors' binding differ by over 2 eV. The precursor's carbon has no sink in the model's main runs, so any that stays shuts the face, and limits the growth by assumption. A lack of deposition by the precursor alone, or a window's upper end, is therefore no sign that it's stable. In the other limit, if its carbon can also become graphite with no barrier, which may be too easy, the precursor alone still stops up to 650 °C in rev-vdW-DF2. Other residues, or fragments that don't reach bare C, can still shut the face, so that is no sign of stability either. Near or below the simulated amounts of F*, DFT's layers rebuild the face or react, so their saturation is unsure, and a real face may go on reacting."}, {"member": "Cu(hfac)2", "note": "None up to 923 K in rev-vdW-DF2, r²SCAN+rVV10, optB88-vdW and RPBE. As the precursor lands, a ligand already lets go of much of its hold on the metal, so its binding includes that, and its first barriers aren't those of the whole molecule. Whether a search finds such a form is partly chance, and can make similar precursors' binding differ by over 2 eV. The precursor's carbon has no sink in the model's main runs, so any that stays shuts the face, and limits the growth by assumption. A lack of deposition by the precursor alone, or a window's upper end, is therefore no sign that it's stable. In the other limit, if its carbon can also become graphite with no barrier, which may be too easy, the precursor alone still stops up to 650 °C in rev-vdW-DF2. Other residues, or fragments that don't reach bare C, can still shut the face, so that is no sign of stability either. Near or below the simulated amounts of F*, DFT's layers rebuild the face or react, so their saturation is unsure, and a real face may go on reacting."}, {"member": "[Cu(Me-amd)]2", "note": "None up to 923 K in rev-vdW-DF2, r²SCAN+rVV10, optB88-vdW and RPBE. In rev-vdW-DF2 it may lie at a temperature above 673 K whose equations couldn't be integrated. The cycles already deposit from 473 K in rev-vdW-DF2 (solid C), 498 K in r²SCAN+rVV10 (solid C), 498 K in optB88-vdW (solid C) and 548 K in RPBE (solid AlN), and only the favouring of that solid keeps this from counting. How much of it would form wasn't calculated. Any metal from the precursor by itself grows at this compound face's rates, though it would soon cover the face, so such growth may be false. As the precursor lands, a ligand already lets go of much of its hold on the metal, so its binding includes that, and its first barriers aren't those of the whole molecule. Whether a search finds such a form is partly chance, and can make similar precursors' binding differ by over 2 eV. The precursor's carbon has no sink in the model's main runs, so any that stays shuts the face, and limits the growth by assumption. A lack of deposition by the precursor alone, or a window's upper end, is therefore no sign that it's stable. In the other limit, if its carbon can also become graphite with no barrier, which may be too easy, the precursor alone first goes on depositing at 225 °C in rev-vdW-DF2. Only bare C atoms and chains become graphite, so any other fragments can jam the face, and delay that by over 100 K. In rev-vdW-DF2 at 200, 250 and 375 to 400 °C a dose converts or removes nearly all of the main solid in the one layer within reach, so with a deeper reach it might go on."}, {"member": "[Cu(iPr-amd)]2", "note": "None up to 923 K in rev-vdW-DF2, r²SCAN+rVV10, optB88-vdW and RPBE. The cycles already deposit from 573 K in optB88-vdW (solid C), and only the favouring of that solid keeps this from counting. How much of it would form wasn't calculated. Any metal from the precursor by itself grows at this compound face's rates, though it would soon cover the face, so such growth may be false. As the precursor lands, a ligand already lets go of much of its hold on the metal, so its binding includes that, and its first barriers aren't those of the whole molecule. Whether a search finds such a form is partly chance, and can make similar precursors' binding differ by over 2 eV. The precursor's carbon has no sink in the model's main runs, so any that stays shuts the face, and limits the growth by assumption. A lack of deposition by the precursor alone, or a window's upper end, is therefore no sign that it's stable. In the other limit, if its carbon can also become graphite with no barrier, which may be too easy, the precursor alone first goes on depositing at 525 °C in rev-vdW-DF2. Only bare C atoms and chains become graphite, so any other fragments can jam the face, and delay that by over 100 K. At 300 to 325 °C in optB88-vdW the cycles don't settle, but swing, and their mean is given. Such swings need the model's uniform layer, and may not be real."}, {"member": "[CuCl]3", "note": "None up to 923 K in rev-vdW-DF2. For this halide the functionals may err downhill. rev-vdW-DF2's enthalpy of 1/4 [CuCl]4(g) → Cu(s) + 1/2 Cl2(g) at 25 °C is 0.72 eV, 28% under ωB97M-V's 1.00 (which uses the metal's measured sublimation), and optB88-vdW's is near it. So their growth, above all by the precursor alone, may be false or begin too cold. Any metal from the precursor by itself grows at this compound face's rates, though it would soon cover the face, so such growth may be false. In rev-vdW-DF2 CuCl's dose is over 10,000 times its vapour pressure at 50 °C, so it would probably just condense there. The model doesn't let it, so any growth there may be false. At 275 °C in r²SCAN+rVV10 the cycles don't settle, but swing, and their mean is given. Such swings need the model's uniform layer, and may not be real. In rev-vdW-DF2 at 200 to 400 °C a dose converts or removes nearly all of the main solid in the one layer within reach, so with a deeper reach it might go on. Near or below the simulated amounts of Cl*, DFT's layers rebuild the face or react, so their saturation is unsure, and a real face may go on reacting.", "r²SCAN+rVV10": 548.0, "optB88-vdW": 523.0, "RPBE": 573.0}, {"member": "[CuI]3", "note": "With shared crowding, 823 K. For this halide the functionals may err downhill. rev-vdW-DF2's enthalpy of 1/4 [CuI]4(g) → Cu(s) + 1/2 I2(g) at 25 °C is 0.16 eV, 62% under ωB97M-V's 0.42 (which uses the metal's measured sublimation), and optB88-vdW's is near it. So their growth, above all by the precursor alone, may be false or begin too cold. Any metal from the precursor by itself grows at this compound face's rates, though it would soon cover the face, so such growth may be false. In rev-vdW-DF2 CuI's dose is over 10,000 times its vapour pressure at 50 to 175 °C, so it would probably just condense there. The model doesn't let it, so any growth there may be false.", "rev-vdW-DF2": 748.0, "r²SCAN+rVV10": 798.0, "optB88-vdW": 748.0, "RPBE": 573.0}], "agreement": {"margin": 25.0, "all methods but RPBE": {"on_each_member's_sign": {"agree": 2, "disagree": 0}, "on_each_pair's_order": {"agree": 1, "disagree": 0}}, "all methods": {"on_each_member's_sign": {"agree": 2, "disagree": 0}, "on_each_pair's_order": {"agree": 0, "disagree": 0, "too_close_to_tell": 1}}, "optB88-vdW against r²SCAN+rVV10": {"on_each_member's_sign": {"agree": 2, "disagree": 0}, "on_each_pair's_order": {"agree": 1, "disagree": 0}, "mean_difference": -37.5, "mean_absolute_difference_as_percent_of_the_mean_size": 5.6, "mean_absolute_difference_in_changes_between_members_as_percent_of_their_mean_size": 10.0}, "RPBE against r²SCAN+rVV10": {"on_each_member's_sign": {"agree": 2, "disagree": 0}, "on_each_pair's_order": {"agree": 0, "disagree": 0, "too_close_to_tell": 1}, "mean_difference": -100.0, "mean_absolute_difference_as_percent_of_the_mean_size": 18.6, "mean_absolute_difference_in_changes_between_members_as_percent_of_their_mean_size": 100.0}}}, {"quantity": "the lowest temperature at which the precursor by itself goes on depositing its metal, or a carbide, nitride, oxide or phosphide of it, in K", "methods_and_checks": ["Our own mean-field simulations of thermal ALD on one face of the film, every 25 °C from 50 to 650 °C, with rate constants from plane-wave DFT: rev-vdW-DF2's structures and vibrations, and each functional's single points. Doses are 10 Pa of the precursor for 2 s and 100 Pa of each co-reactant for 10 s. optB88-vdW is close kin to rev-vdW-DF2, and RPBE has no dispersion, which can give a molecule a false barrier to landing. The model has only the film's own surface and buries free carbon only where a quantity says so, so it can miss the decomposition that ends a real window. It assumes that by-products never return, so that an uphill cycle can run, that a dose of Si or B limits itself, and that just one layer of a compound film can react in a cycle, and mixes freely. It also assumes that H and a co-reactant's own species don't crowd the precursor's, though in DFT's layers they do. Many windows rest on that, so a note gives rev-vdW-DF2's value with shared crowding where it differs. Each cycle has its own list of steps, whose choice can change a carbon-bearing precursor's growth hundreds of times, and decide whether there is any. A full layer can jam, since a step's products need their whole size in it, which can give a false lack of growth. Growth can be very sensitive to those sizes: making one residue 7% smaller cut one cycle's a hundredfold, and giving fragments that differ only in H their own sizes, in place of one, moved some onsets by over 200 K, in several functionals alike. Growth counts as the film's where it's near its composition, the precursor doesn't go on depositing with its residues, and no one foreign solid stays favoured, with over one atom a nm² of its foreign elements on the face, through all the doses (in unlimited growth, the precursor's) of the last cycle, or of most of the last ones where they swing. One usually is after some dose, so a real film may be impure. Growth doesn't count as self-limited where a longer dose of the precursor, or of a co-reactant with Al or Zn, was found to raise the deposit steeply, to several layers. All four functionals put every checked deposition from a halide, a carbonyl or RuO4 too far uphill, by about half of its enthalpy's mean size, so a lack of growth, or etching, may be false even where they agree. This model missed our pass mark against published processes (70% of each outcome right, and temperatures within 50 K, better than guessing their median and 75% in order). So did an earlier version, whose cases guided its changes. It ran at its own doses, on flat faces, and is fitted to no case, but wasn't built blind to any. Growth counted, self-limited or not, at any temperature that the paper tried, unless one foreign solid stayed favoured. The figures are rev-vdW-DF2's. Its new cases are too few for a pass. Of 6 processes that grew the metal, it grew it in 3, but all of those are just old cases with one more dose. In 6 that grew an oxide or a nitride, it grew no metal, but nothing else either. For 7 precursors, its temperatures of decomposition were a mean 219 K from the published ones (42% of the absolute temperature; +162 K with its sign), or 120 K (23%; +40 K) if their carbon can become graphite, against 85 K for guessing their median. Many of the published ones are only upper bounds, and one is disputed. On the old cases, which are no test of the changes, it grew the metal in 19 of the 24 that did (RPBE in 4, and rev-vdW-DF2 in 2 if every adsorbate crowds every other), and wrongly in 3 of the 11 that didn't. It was off by 78 K (16%; +58 K) in 18 lowest reported temperatures of growth, against 47 K for guessing, and by 267 K (50%; +255 K) in 8 of decomposition, or 126 K (24%; +37 K) with graphite, against 86 K. Temperatures outside 50 to 650 °C count as those ends, and without graphite 9 of the 15 precursors didn't decompose below 650 °C. Most of the processes that grew the metal burn the ligands of Ru, Rh or Ir, and none confirms the model's growth from a chloride, or of a silicide or an aluminide. The model also missed our pass mark on published processes for Co, Cu, Ni, Pt, W and four nitrides, with no silicide or aluminide among them. They were listed beforehand, but the model was then changed after runs on closely related cycles, and a few weren't calculated. In rev-vdW-DF2 it grew the metal in 13 of 15 that did (7 if every adsorbate crowds every other, and 4 in RPBE), though two of those were only a Cu precursor's own decomposition. The count stayed at 13 until more of nitrogen's steps were added, which made it 14, but that came after these results had been seen, so the gain is no test. It grew the metal in just 2 of 12 more that had been set aside as poorer tests. It grew a conducting nitride in 2 of 10 that did, and only from 450 °C. Of 28 that gave an oxide, another nitride or nothing, it wrongly grew the conductor in 11 (4 with that crowding), and nothing in 14. With O₂ or O₃ as the only co-reactant, all 12 processes of Co, Cu, Ni and W really gave oxides, but it gave the metal in 7. It was off by a mean 122 K (23% of the absolute temperature; +89 K with its sign) in 11 lowest reported temperatures of growth, most of all on the nitrides, against 79 K for guessing their median. In 11 temperatures of decomposition, many only bounds and none on Cu or Ni, it was off by 264 K (51%; +264 K), or 135 K (26%; +84 K) with graphite, against 66 K. Those figures count as 650 °C the 2 that didn't grow below that, and the 7 that didn't decompose (1 with graphite)."], "members": [{"member": "Cu(P(CH3)3)(acac)", "note": "No temperature can be given in rev-vdW-DF2, r²SCAN+rVV10 and optB88-vdW. Any metal from the precursor by itself grows at this compound face's rates, though it would soon cover the face, so such growth may be false. The precursor's carbon has no sink in the model's main runs, so any that stays shuts the face, and limits the growth by assumption. A lack of deposition by the precursor alone, or a window's upper end, is therefore no sign that it's stable. In the other limit, if its carbon can also become graphite with no barrier, which may be too easy, the precursor alone still stops up to 650 °C in rev-vdW-DF2. Other residues, or fragments that don't reach bare C, can still shut the face, so that is no sign of stability either. Near or below the simulated amounts of O*, DFT's layers rebuild the face or react, so their saturation is unsure, and a real face may go on reacting.", "RPBE": 898.0}, {"member": "Cu(P(CH3)3)Cp", "note": "No temperature can be given in rev-vdW-DF2, r²SCAN+rVV10, optB88-vdW and RPBE. As the precursor lands, a ligand already lets go of much of its hold on the metal, so its binding includes that, and its first barriers aren't those of the whole molecule. Whether a search finds such a form is partly chance, and can make similar precursors' binding differ by over 2 eV. The precursor's carbon has no sink in the model's main runs, so any that stays shuts the face, and limits the growth by assumption. A lack of deposition by the precursor alone, or a window's upper end, is therefore no sign that it's stable. In the other limit, if its carbon can also become graphite with no barrier, which may be too easy, the precursor alone first goes on depositing at 475 °C in rev-vdW-DF2. Only bare C atoms and chains become graphite, so any other fragments can jam the face, and delay that by over 100 K."}, {"member": "Cu(acac)2", "note": "No temperature can be given in rev-vdW-DF2, r²SCAN+rVV10 and optB88-vdW. Any metal from the precursor by itself grows at this compound face's rates, though it would soon cover the face, so such growth may be false. As the precursor lands, a ligand already lets go of much of its hold on the metal, so its binding includes that, and its first barriers aren't those of the whole molecule. Whether a search finds such a form is partly chance, and can make similar precursors' binding differ by over 2 eV. The precursor's carbon has no sink in the model's main runs, so any that stays shuts the face, and limits the growth by assumption. A lack of deposition by the precursor alone, or a window's upper end, is therefore no sign that it's stable. In the other limit, if its carbon can also become graphite with no barrier, which may be too easy, the precursor alone still stops up to 650 °C in rev-vdW-DF2. Other residues, or fragments that don't reach bare C, can still shut the face, so that is no sign of stability either. Near or below the simulated amounts of O*, DFT's layers rebuild the face or react, so their saturation is unsure, and a real face may go on reacting.", "RPBE": 923.0}, {"member": "Cu(dmap)2", "note": "With shared crowding, 548 K. Any metal from the precursor by itself grows at this compound face's rates, though it would soon cover the face, so such growth may be false. As the precursor lands, a ligand already lets go of much of its hold on the metal, so its binding includes that, and its first barriers aren't those of the whole molecule. Whether a search finds such a form is partly chance, and can make similar precursors' binding differ by over 2 eV. The precursor's carbon has no sink in the model's main runs, so any that stays shuts the face, and limits the growth by assumption. A lack of deposition by the precursor alone, or a window's upper end, is therefore no sign that it's stable. In the other limit, if its carbon can also become graphite with no barrier, which may be too easy, the precursor alone first goes on depositing at 175 °C in rev-vdW-DF2. Only bare C atoms and chains become graphite, so any other fragments can jam the face, and delay that by over 100 K. Near or below the simulated amounts of O*, DFT's layers rebuild the face or react, so their saturation is unsure, and a real face may go on reacting.", "rev-vdW-DF2": 448.0, "r²SCAN+rVV10": 473.0, "optB88-vdW": 473.0, "RPBE": 473.0}, {"member": "Cu(hfac)(cod)", "note": "No temperature can be given in rev-vdW-DF2, r²SCAN+rVV10, optB88-vdW and RPBE. As the precursor lands, a ligand already lets go of much of its hold on the metal, so its binding includes that, and its first barriers aren't those of the whole molecule. Whether a search finds such a form is partly chance, and can make similar precursors' binding differ by over 2 eV. The precursor's carbon has no sink in the model's main runs, so any that stays shuts the face, and limits the growth by assumption. A lack of deposition by the precursor alone, or a window's upper end, is therefore no sign that it's stable. In the other limit, if its carbon can also become graphite with no barrier, which may be too easy, the precursor alone still stops up to 650 °C in rev-vdW-DF2. Other residues, or fragments that don't reach bare C, can still shut the face, so that is no sign of stability either. Near or below the simulated amounts of F*, DFT's layers rebuild the face or react, so their saturation is unsure, and a real face may go on reacting."}, {"member": "Cu(hfac)(vtms)", "note": "No temperature can be given in rev-vdW-DF2, r²SCAN+rVV10, optB88-vdW and RPBE. As the precursor lands, a ligand already lets go of much of its hold on the metal, so its binding includes that, and its first barriers aren't those of the whole molecule. Whether a search finds such a form is partly chance, and can make similar precursors' binding differ by over 2 eV. The precursor's carbon has no sink in the model's main runs, so any that stays shuts the face, and limits the growth by assumption. A lack of deposition by the precursor alone, or a window's upper end, is therefore no sign that it's stable. In the other limit, if its carbon can also become graphite with no barrier, which may be too easy, the precursor alone still stops up to 650 °C in rev-vdW-DF2. Other residues, or fragments that don't reach bare C, can still shut the face, so that is no sign of stability either. Near or below the simulated amounts of F*, DFT's layers rebuild the face or react, so their saturation is unsure, and a real face may go on reacting."}, {"member": "Cu(hfac)2", "note": "No temperature can be given in rev-vdW-DF2, r²SCAN+rVV10, optB88-vdW and RPBE. As the precursor lands, a ligand already lets go of much of its hold on the metal, so its binding includes that, and its first barriers aren't those of the whole molecule. Whether a search finds such a form is partly chance, and can make similar precursors' binding differ by over 2 eV. The precursor's carbon has no sink in the model's main runs, so any that stays shuts the face, and limits the growth by assumption. A lack of deposition by the precursor alone, or a window's upper end, is therefore no sign that it's stable. In the other limit, if its carbon can also become graphite with no barrier, which may be too easy, the precursor alone still stops up to 650 °C in rev-vdW-DF2. Other residues, or fragments that don't reach bare C, can still shut the face, so that is no sign of stability either. Near or below the simulated amounts of F*, DFT's layers rebuild the face or react, so their saturation is unsure, and a real face may go on reacting."}, {"member": "[Cu(Me-amd)]2", "note": "Any metal from the precursor by itself grows at this compound face's rates, though it would soon cover the face, so such growth may be false. As the precursor lands, a ligand already lets go of much of its hold on the metal, so its binding includes that, and its first barriers aren't those of the whole molecule. Whether a search finds such a form is partly chance, and can make similar precursors' binding differ by over 2 eV. The precursor's carbon has no sink in the model's main runs, so any that stays shuts the face, and limits the growth by assumption. A lack of deposition by the precursor alone, or a window's upper end, is therefore no sign that it's stable. In the other limit, if its carbon can also become graphite with no barrier, which may be too easy, the precursor alone first goes on depositing at 225 °C in rev-vdW-DF2. Only bare C atoms and chains become graphite, so any other fragments can jam the face, and delay that by over 100 K.", "rev-vdW-DF2": 498.0, "r²SCAN+rVV10": 548.0, "optB88-vdW": 498.0, "RPBE": 523.0}, {"member": "[Cu(iPr-amd)]2", "note": "Any metal from the precursor by itself grows at this compound face's rates, though it would soon cover the face, so such growth may be false. As the precursor lands, a ligand already lets go of much of its hold on the metal, so its binding includes that, and its first barriers aren't those of the whole molecule. Whether a search finds such a form is partly chance, and can make similar precursors' binding differ by over 2 eV. The precursor's carbon has no sink in the model's main runs, so any that stays shuts the face, and limits the growth by assumption. A lack of deposition by the precursor alone, or a window's upper end, is therefore no sign that it's stable. In the other limit, if its carbon can also become graphite with no barrier, which may be too easy, the precursor alone first goes on depositing at 525 °C in rev-vdW-DF2. Only bare C atoms and chains become graphite, so any other fragments can jam the face, and delay that by over 100 K.", "rev-vdW-DF2": 823.0, "r²SCAN+rVV10": 823.0, "optB88-vdW": 848.0, "RPBE": 723.0}, {"member": "[CuCl]3", "note": "None up to 923 K in RPBE. For this halide the functionals may err downhill. rev-vdW-DF2's enthalpy of 1/4 [CuCl]4(g) → Cu(s) + 1/2 Cl2(g) at 25 °C is 0.72 eV, 28% under ωB97M-V's 1.00 (which uses the metal's measured sublimation), and optB88-vdW's is near it. So their growth, above all by the precursor alone, may be false or begin too cold. Any metal from the precursor by itself grows at this compound face's rates, though it would soon cover the face, so such growth may be false. In rev-vdW-DF2 CuCl's dose is over 10,000 times its vapour pressure at 50 °C, so it would probably just condense there. The model doesn't let it, so any growth there may be false. Near or below the simulated amounts of Cl*, DFT's layers rebuild the face or react, so their saturation is unsure, and a real face may go on reacting.", "rev-vdW-DF2": 748.0, "r²SCAN+rVV10": 798.0, "optB88-vdW": 798.0}, {"member": "[CuI]3", "note": "For this halide the functionals may err downhill. rev-vdW-DF2's enthalpy of 1/4 [CuI]4(g) → Cu(s) + 1/2 I2(g) at 25 °C is 0.16 eV, 62% under ωB97M-V's 0.42 (which uses the metal's measured sublimation), and optB88-vdW's is near it. So their growth, above all by the precursor alone, may be false or begin too cold. Any metal from the precursor by itself grows at this compound face's rates, though it would soon cover the face, so such growth may be false. In rev-vdW-DF2 CuI's dose is over 10,000 times its vapour pressure at 50 to 175 °C, so it would probably just condense there. The model doesn't let it, so any growth there may be false.", "rev-vdW-DF2": 348.0, "r²SCAN+rVV10": 398.0, "optB88-vdW": 373.0, "RPBE": 498.0}], "agreement": {"margin": 25.0, "all methods but RPBE": {"on_each_member's_sign": {"agree": 5, "disagree": 0}, "on_each_pair's_order": {"agree": 8, "disagree": 0, "too_close_to_tell": 2}}, "all methods": {"on_each_member's_sign": {"agree": 5, "disagree": 0}, "on_each_pair's_order": {"agree": 6, "disagree": 0, "too_close_to_tell": 4}}, "r²SCAN+rVV10 against rev-vdW-DF2": {"on_each_member's_sign": {"agree": 5, "disagree": 0}, "on_each_pair's_order": {"agree": 9, "disagree": 0, "too_close_to_tell": 1}, "mean_difference": 35.0, "mean_absolute_difference_as_percent_of_the_mean_size": 6.1, "mean_absolute_difference_in_changes_between_members_as_percent_of_their_mean_size": 10.0}, "optB88-vdW against rev-vdW-DF2": {"on_each_member's_sign": {"agree": 5, "disagree": 0}, "on_each_pair's_order": {"agree": 9, "disagree": 0, "too_close_to_tell": 1}, "mean_difference": 25.0, "mean_absolute_difference_as_percent_of_the_mean_size": 4.4, "mean_absolute_difference_in_changes_between_members_as_percent_of_their_mean_size": 8.0}, "RPBE against rev-vdW-DF2": {"on_each_member's_sign": {"agree": 4, "disagree": 0}, "on_each_pair's_order": {"agree": 4, "disagree": 0, "too_close_to_tell": 2}, "mean_difference": 25.0, "mean_absolute_difference_as_percent_of_the_mean_size": 14.2, "mean_absolute_difference_in_changes_between_members_as_percent_of_their_mean_size": 50.8}}}, {"quantity": "the lowest temperature at which one dose of the precursor by itself leaves a C atom a nm² in broken ligands, in K", "methods_and_checks": ["Our own mean-field simulations of thermal ALD on one face of the film, every 25 °C from 50 to 650 °C, with rate constants from plane-wave DFT: rev-vdW-DF2's structures and vibrations, and each functional's single points. Doses are 10 Pa of the precursor for 2 s and 100 Pa of each co-reactant for 10 s. optB88-vdW is close kin to rev-vdW-DF2, and RPBE has no dispersion, which can give a molecule a false barrier to landing. The model has only the film's own surface and buries free carbon only where a quantity says so, so it can miss the decomposition that ends a real window. It assumes that by-products never return, so that an uphill cycle can run, that a dose of Si or B limits itself, and that just one layer of a compound film can react in a cycle, and mixes freely. It also assumes that H and a co-reactant's own species don't crowd the precursor's, though in DFT's layers they do. Many windows rest on that, so a note gives rev-vdW-DF2's value with shared crowding where it differs. Each cycle has its own list of steps, whose choice can change a carbon-bearing precursor's growth hundreds of times, and decide whether there is any. A full layer can jam, since a step's products need their whole size in it, which can give a false lack of growth. Growth can be very sensitive to those sizes: making one residue 7% smaller cut one cycle's a hundredfold, and giving fragments that differ only in H their own sizes, in place of one, moved some onsets by over 200 K, in several functionals alike. Growth counts as the film's where it's near its composition, the precursor doesn't go on depositing with its residues, and no one foreign solid stays favoured, with over one atom a nm² of its foreign elements on the face, through all the doses (in unlimited growth, the precursor's) of the last cycle, or of most of the last ones where they swing. One usually is after some dose, so a real film may be impure. Growth doesn't count as self-limited where a longer dose of the precursor, or of a co-reactant with Al or Zn, was found to raise the deposit steeply, to several layers. All four functionals put every checked deposition from a halide, a carbonyl or RuO4 too far uphill, by about half of its enthalpy's mean size, so a lack of growth, or etching, may be false even where they agree. This model missed our pass mark against published processes (70% of each outcome right, and temperatures within 50 K, better than guessing their median and 75% in order). So did an earlier version, whose cases guided its changes. It ran at its own doses, on flat faces, and is fitted to no case, but wasn't built blind to any. Growth counted, self-limited or not, at any temperature that the paper tried, unless one foreign solid stayed favoured. The figures are rev-vdW-DF2's. Its new cases are too few for a pass. Of 6 processes that grew the metal, it grew it in 3, but all of those are just old cases with one more dose. In 6 that grew an oxide or a nitride, it grew no metal, but nothing else either. For 7 precursors, its temperatures of decomposition were a mean 219 K from the published ones (42% of the absolute temperature; +162 K with its sign), or 120 K (23%; +40 K) if their carbon can become graphite, against 85 K for guessing their median. Many of the published ones are only upper bounds, and one is disputed. On the old cases, which are no test of the changes, it grew the metal in 19 of the 24 that did (RPBE in 4, and rev-vdW-DF2 in 2 if every adsorbate crowds every other), and wrongly in 3 of the 11 that didn't. It was off by 78 K (16%; +58 K) in 18 lowest reported temperatures of growth, against 47 K for guessing, and by 267 K (50%; +255 K) in 8 of decomposition, or 126 K (24%; +37 K) with graphite, against 86 K. Temperatures outside 50 to 650 °C count as those ends, and without graphite 9 of the 15 precursors didn't decompose below 650 °C. Most of the processes that grew the metal burn the ligands of Ru, Rh or Ir, and none confirms the model's growth from a chloride, or of a silicide or an aluminide. The model also missed our pass mark on published processes for Co, Cu, Ni, Pt, W and four nitrides, with no silicide or aluminide among them. They were listed beforehand, but the model was then changed after runs on closely related cycles, and a few weren't calculated. In rev-vdW-DF2 it grew the metal in 13 of 15 that did (7 if every adsorbate crowds every other, and 4 in RPBE), though two of those were only a Cu precursor's own decomposition. The count stayed at 13 until more of nitrogen's steps were added, which made it 14, but that came after these results had been seen, so the gain is no test. It grew the metal in just 2 of 12 more that had been set aside as poorer tests. It grew a conducting nitride in 2 of 10 that did, and only from 450 °C. Of 28 that gave an oxide, another nitride or nothing, it wrongly grew the conductor in 11 (4 with that crowding), and nothing in 14. With O₂ or O₃ as the only co-reactant, all 12 processes of Co, Cu, Ni and W really gave oxides, but it gave the metal in 7. It was off by a mean 122 K (23% of the absolute temperature; +89 K with its sign) in 11 lowest reported temperatures of growth, most of all on the nitrides, against 79 K for guessing their median. In 11 temperatures of decomposition, many only bounds and none on Cu or Ni, it was off by 264 K (51%; +264 K), or 135 K (26%; +84 K) with graphite, against 66 K. Those figures count as 650 °C the 2 that didn't grow below that, and the 7 that didn't decompose (1 with graphite)."], "members": [{"member": "Cu(P(CH3)3)(acac)", "note": "Perhaps lower in rev-vdW-DF2, r²SCAN+rVV10, optB88-vdW and RPBE. Any metal from the precursor by itself grows at this compound face's rates, though it would soon cover the face, so such growth may be false. The precursor's carbon has no sink in the model's main runs, so any that stays shuts the face, and limits the growth by assumption. A lack of deposition by the precursor alone, or a window's upper end, is therefore no sign that it's stable. In the other limit, if its carbon can also become graphite with no barrier, which may be too easy, the precursor alone still stops up to 650 °C in rev-vdW-DF2. Other residues, or fragments that don't reach bare C, can still shut the face, so that is no sign of stability either. Near or below the simulated amounts of O*, DFT's layers rebuild the face or react, so their saturation is unsure, and a real face may go on reacting.", "rev-vdW-DF2": 323.0, "r²SCAN+rVV10": 323.0, "optB88-vdW": 323.0, "RPBE": 323.0}, {"member": "Cu(P(CH3)3)Cp", "note": "With shared crowding, 498 K. As the precursor lands, a ligand already lets go of much of its hold on the metal, so its binding includes that, and its first barriers aren't those of the whole molecule. Whether a search finds such a form is partly chance, and can make similar precursors' binding differ by over 2 eV. The precursor's carbon has no sink in the model's main runs, so any that stays shuts the face, and limits the growth by assumption. A lack of deposition by the precursor alone, or a window's upper end, is therefore no sign that it's stable. In the other limit, if its carbon can also become graphite with no barrier, which may be too easy, the precursor alone first goes on depositing at 475 °C in rev-vdW-DF2. Only bare C atoms and chains become graphite, so any other fragments can jam the face, and delay that by over 100 K.", "rev-vdW-DF2": 448.0, "r²SCAN+rVV10": 473.0, "optB88-vdW": 448.0, "RPBE": 448.0}, {"member": "Cu(acac)2", "note": "Perhaps lower in rev-vdW-DF2, r²SCAN+rVV10, optB88-vdW and RPBE. Any metal from the precursor by itself grows at this compound face's rates, though it would soon cover the face, so such growth may be false. As the precursor lands, a ligand already lets go of much of its hold on the metal, so its binding includes that, and its first barriers aren't those of the whole molecule. Whether a search finds such a form is partly chance, and can make similar precursors' binding differ by over 2 eV. The precursor's carbon has no sink in the model's main runs, so any that stays shuts the face, and limits the growth by assumption. A lack of deposition by the precursor alone, or a window's upper end, is therefore no sign that it's stable. In the other limit, if its carbon can also become graphite with no barrier, which may be too easy, the precursor alone still stops up to 650 °C in rev-vdW-DF2. Other residues, or fragments that don't reach bare C, can still shut the face, so that is no sign of stability either. Near or below the simulated amounts of O*, DFT's layers rebuild the face or react, so their saturation is unsure, and a real face may go on reacting.", "rev-vdW-DF2": 323.0, "r²SCAN+rVV10": 323.0, "optB88-vdW": 323.0, "RPBE": 323.0}, {"member": "Cu(dmap)2", "note": "None up to 923 K in RPBE. With shared crowding, 573 K. Any metal from the precursor by itself grows at this compound face's rates, though it would soon cover the face, so such growth may be false. As the precursor lands, a ligand already lets go of much of its hold on the metal, so its binding includes that, and its first barriers aren't those of the whole molecule. Whether a search finds such a form is partly chance, and can make similar precursors' binding differ by over 2 eV. The precursor's carbon has no sink in the model's main runs, so any that stays shuts the face, and limits the growth by assumption. A lack of deposition by the precursor alone, or a window's upper end, is therefore no sign that it's stable. In the other limit, if its carbon can also become graphite with no barrier, which may be too easy, the precursor alone first goes on depositing at 175 °C in rev-vdW-DF2. Only bare C atoms and chains become graphite, so any other fragments can jam the face, and delay that by over 100 K. Near or below the simulated amounts of O*, DFT's layers rebuild the face or react, so their saturation is unsure, and a real face may go on reacting.", "rev-vdW-DF2": 523.0, "r²SCAN+rVV10": 523.0, "optB88-vdW": 523.0}, {"member": "Cu(hfac)(cod)", "note": "Perhaps lower in rev-vdW-DF2, r²SCAN+rVV10, optB88-vdW and RPBE. As the precursor lands, a ligand already lets go of much of its hold on the metal, so its binding includes that, and its first barriers aren't those of the whole molecule. Whether a search finds such a form is partly chance, and can make similar precursors' binding differ by over 2 eV. The precursor's carbon has no sink in the model's main runs, so any that stays shuts the face, and limits the growth by assumption. A lack of deposition by the precursor alone, or a window's upper end, is therefore no sign that it's stable. In the other limit, if its carbon can also become graphite with no barrier, which may be too easy, the precursor alone still stops up to 650 °C in rev-vdW-DF2. Other residues, or fragments that don't reach bare C, can still shut the face, so that is no sign of stability either. Near or below the simulated amounts of F*, DFT's layers rebuild the face or react, so their saturation is unsure, and a real face may go on reacting.", "rev-vdW-DF2": 323.0, "r²SCAN+rVV10": 323.0, "optB88-vdW": 323.0, "RPBE": 323.0}, {"member": "Cu(hfac)(vtms)", "note": "Perhaps lower in rev-vdW-DF2, r²SCAN+rVV10, optB88-vdW and RPBE. As the precursor lands, a ligand already lets go of much of its hold on the metal, so its binding includes that, and its first barriers aren't those of the whole molecule. Whether a search finds such a form is partly chance, and can make similar precursors' binding differ by over 2 eV. The precursor's carbon has no sink in the model's main runs, so any that stays shuts the face, and limits the growth by assumption. A lack of deposition by the precursor alone, or a window's upper end, is therefore no sign that it's stable. In the other limit, if its carbon can also become graphite with no barrier, which may be too easy, the precursor alone still stops up to 650 °C in rev-vdW-DF2. Other residues, or fragments that don't reach bare C, can still shut the face, so that is no sign of stability either. Near or below the simulated amounts of F*, DFT's layers rebuild the face or react, so their saturation is unsure, and a real face may go on reacting.", "rev-vdW-DF2": 323.0, "r²SCAN+rVV10": 323.0, "optB88-vdW": 323.0, "RPBE": 323.0}, {"member": "Cu(hfac)2", "note": "Perhaps lower in rev-vdW-DF2, r²SCAN+rVV10, optB88-vdW and RPBE. As the precursor lands, a ligand already lets go of much of its hold on the metal, so its binding includes that, and its first barriers aren't those of the whole molecule. Whether a search finds such a form is partly chance, and can make similar precursors' binding differ by over 2 eV. The precursor's carbon has no sink in the model's main runs, so any that stays shuts the face, and limits the growth by assumption. A lack of deposition by the precursor alone, or a window's upper end, is therefore no sign that it's stable. In the other limit, if its carbon can also become graphite with no barrier, which may be too easy, the precursor alone still stops up to 650 °C in rev-vdW-DF2. Other residues, or fragments that don't reach bare C, can still shut the face, so that is no sign of stability either. Near or below the simulated amounts of F*, DFT's layers rebuild the face or react, so their saturation is unsure, and a real face may go on reacting.", "rev-vdW-DF2": 323.0, "r²SCAN+rVV10": 323.0, "optB88-vdW": 323.0, "RPBE": 323.0}, {"member": "[Cu(Me-amd)]2", "note": "None up to 923 K in RPBE. With shared crowding, 498 K. Any metal from the precursor by itself grows at this compound face's rates, though it would soon cover the face, so such growth may be false. As the precursor lands, a ligand already lets go of much of its hold on the metal, so its binding includes that, and its first barriers aren't those of the whole molecule. Whether a search finds such a form is partly chance, and can make similar precursors' binding differ by over 2 eV. The precursor's carbon has no sink in the model's main runs, so any that stays shuts the face, and limits the growth by assumption. A lack of deposition by the precursor alone, or a window's upper end, is therefore no sign that it's stable. In the other limit, if its carbon can also become graphite with no barrier, which may be too easy, the precursor alone first goes on depositing at 225 °C in rev-vdW-DF2. Only bare C atoms and chains become graphite, so any other fragments can jam the face, and delay that by over 100 K.", "rev-vdW-DF2": 523.0, "r²SCAN+rVV10": 573.0, "optB88-vdW": 498.0}, {"member": "[Cu(iPr-amd)]2", "note": "Any metal from the precursor by itself grows at this compound face's rates, though it would soon cover the face, so such growth may be false. As the precursor lands, a ligand already lets go of much of its hold on the metal, so its binding includes that, and its first barriers aren't those of the whole molecule. Whether a search finds such a form is partly chance, and can make similar precursors' binding differ by over 2 eV. The precursor's carbon has no sink in the model's main runs, so any that stays shuts the face, and limits the growth by assumption. A lack of deposition by the precursor alone, or a window's upper end, is therefore no sign that it's stable. In the other limit, if its carbon can also become graphite with no barrier, which may be too easy, the precursor alone first goes on depositing at 525 °C in rev-vdW-DF2. Only bare C atoms and chains become graphite, so any other fragments can jam the face, and delay that by over 100 K.", "rev-vdW-DF2": 373.0, "r²SCAN+rVV10": 373.0, "optB88-vdW": 348.0, "RPBE": 498.0}], "agreement": {"margin": 25.0, "all methods but RPBE": {"on_each_member's_sign": {"agree": 9, "disagree": 0}, "on_each_pair's_order": {"agree": 20, "disagree": 0, "too_close_to_tell": 16}}, "all methods": {"on_each_member's_sign": {"agree": 9, "disagree": 0}, "on_each_pair's_order": {"agree": 19, "disagree": 1, "too_close_to_tell": 16}}, "r²SCAN+rVV10 against rev-vdW-DF2": {"on_each_member's_sign": {"agree": 9, "disagree": 0}, "on_each_pair's_order": {"agree": 25, "disagree": 0, "too_close_to_tell": 11}, "mean_difference": 8.33, "mean_absolute_difference_as_percent_of_the_mean_size": 2.2, "mean_absolute_difference_in_changes_between_members_as_percent_of_their_mean_size": 16.2}, "optB88-vdW against rev-vdW-DF2": {"on_each_member's_sign": {"agree": 9, "disagree": 0}, "on_each_pair's_order": {"agree": 20, "disagree": 0, "too_close_to_tell": 16}, "mean_difference": -5.56, "mean_absolute_difference_as_percent_of_the_mean_size": 1.4, "mean_absolute_difference_in_changes_between_members_as_percent_of_their_mean_size": 10.3}, "RPBE against rev-vdW-DF2": {"on_each_member's_sign": {"agree": 7, "disagree": 0}, "on_each_pair's_order": {"agree": 10, "disagree": 1, "too_close_to_tell": 10}, "mean_difference": 17.9, "mean_absolute_difference_as_percent_of_the_mean_size": 5.1, "mean_absolute_difference_in_changes_between_members_as_percent_of_their_mean_size": 78.9}}}, {"quantity": "the lowest temperature at which the precursor by itself goes on depositing if its carbon can also become graphite with no barrier, in K", "methods_and_checks": ["Our own mean-field simulations of thermal ALD on one face of the film, every 25 °C from 50 to 650 °C, with rate constants from plane-wave DFT: rev-vdW-DF2's structures and vibrations, and each functional's single points. Doses are 10 Pa of the precursor for 2 s and 100 Pa of each co-reactant for 10 s. optB88-vdW is close kin to rev-vdW-DF2, and RPBE has no dispersion, which can give a molecule a false barrier to landing. The model has only the film's own surface and buries free carbon only where a quantity says so, so it can miss the decomposition that ends a real window. It assumes that by-products never return, so that an uphill cycle can run, that a dose of Si or B limits itself, and that just one layer of a compound film can react in a cycle, and mixes freely. It also assumes that H and a co-reactant's own species don't crowd the precursor's, though in DFT's layers they do. Many windows rest on that, so a note gives rev-vdW-DF2's value with shared crowding where it differs. Each cycle has its own list of steps, whose choice can change a carbon-bearing precursor's growth hundreds of times, and decide whether there is any. A full layer can jam, since a step's products need their whole size in it, which can give a false lack of growth. Growth can be very sensitive to those sizes: making one residue 7% smaller cut one cycle's a hundredfold, and giving fragments that differ only in H their own sizes, in place of one, moved some onsets by over 200 K, in several functionals alike. Growth counts as the film's where it's near its composition, the precursor doesn't go on depositing with its residues, and no one foreign solid stays favoured, with over one atom a nm² of its foreign elements on the face, through all the doses (in unlimited growth, the precursor's) of the last cycle, or of most of the last ones where they swing. One usually is after some dose, so a real film may be impure. Growth doesn't count as self-limited where a longer dose of the precursor, or of a co-reactant with Al or Zn, was found to raise the deposit steeply, to several layers. All four functionals put every checked deposition from a halide, a carbonyl or RuO4 too far uphill, by about half of its enthalpy's mean size, so a lack of growth, or etching, may be false even where they agree. This model missed our pass mark against published processes (70% of each outcome right, and temperatures within 50 K, better than guessing their median and 75% in order). So did an earlier version, whose cases guided its changes. It ran at its own doses, on flat faces, and is fitted to no case, but wasn't built blind to any. Growth counted, self-limited or not, at any temperature that the paper tried, unless one foreign solid stayed favoured. The figures are rev-vdW-DF2's. Its new cases are too few for a pass. Of 6 processes that grew the metal, it grew it in 3, but all of those are just old cases with one more dose. In 6 that grew an oxide or a nitride, it grew no metal, but nothing else either. For 7 precursors, its temperatures of decomposition were a mean 219 K from the published ones (42% of the absolute temperature; +162 K with its sign), or 120 K (23%; +40 K) if their carbon can become graphite, against 85 K for guessing their median. Many of the published ones are only upper bounds, and one is disputed. On the old cases, which are no test of the changes, it grew the metal in 19 of the 24 that did (RPBE in 4, and rev-vdW-DF2 in 2 if every adsorbate crowds every other), and wrongly in 3 of the 11 that didn't. It was off by 78 K (16%; +58 K) in 18 lowest reported temperatures of growth, against 47 K for guessing, and by 267 K (50%; +255 K) in 8 of decomposition, or 126 K (24%; +37 K) with graphite, against 86 K. Temperatures outside 50 to 650 °C count as those ends, and without graphite 9 of the 15 precursors didn't decompose below 650 °C. Most of the processes that grew the metal burn the ligands of Ru, Rh or Ir, and none confirms the model's growth from a chloride, or of a silicide or an aluminide. The model also missed our pass mark on published processes for Co, Cu, Ni, Pt, W and four nitrides, with no silicide or aluminide among them. They were listed beforehand, but the model was then changed after runs on closely related cycles, and a few weren't calculated. In rev-vdW-DF2 it grew the metal in 13 of 15 that did (7 if every adsorbate crowds every other, and 4 in RPBE), though two of those were only a Cu precursor's own decomposition. The count stayed at 13 until more of nitrogen's steps were added, which made it 14, but that came after these results had been seen, so the gain is no test. It grew the metal in just 2 of 12 more that had been set aside as poorer tests. It grew a conducting nitride in 2 of 10 that did, and only from 450 °C. Of 28 that gave an oxide, another nitride or nothing, it wrongly grew the conductor in 11 (4 with that crowding), and nothing in 14. With O₂ or O₃ as the only co-reactant, all 12 processes of Co, Cu, Ni and W really gave oxides, but it gave the metal in 7. It was off by a mean 122 K (23% of the absolute temperature; +89 K with its sign) in 11 lowest reported temperatures of growth, most of all on the nitrides, against 79 K for guessing their median. In 11 temperatures of decomposition, many only bounds and none on Cu or Ni, it was off by 264 K (51%; +264 K), or 135 K (26%; +84 K) with graphite, against 66 K. Those figures count as 650 °C the 2 that didn't grow below that, and the 7 that didn't decompose (1 with graphite)."], "members": [{"member": "Cu(P(CH3)3)(acac)", "note": "No temperature can be given in rev-vdW-DF2, r²SCAN+rVV10, optB88-vdW and RPBE. Any metal from the precursor by itself grows at this compound face's rates, though it would soon cover the face, so such growth may be false. The precursor's carbon has no sink in the model's main runs, so any that stays shuts the face, and limits the growth by assumption. A lack of deposition by the precursor alone, or a window's upper end, is therefore no sign that it's stable. In the other limit, if its carbon can also become graphite with no barrier, which may be too easy, the precursor alone still stops up to 650 °C in rev-vdW-DF2. Other residues, or fragments that don't reach bare C, can still shut the face, so that is no sign of stability either. Near or below the simulated amounts of O*, DFT's layers rebuild the face or react, so their saturation is unsure, and a real face may go on reacting."}, {"member": "Cu(P(CH3)3)Cp", "note": "With shared crowding, 773 K. As the precursor lands, a ligand already lets go of much of its hold on the metal, so its binding includes that, and its first barriers aren't those of the whole molecule. Whether a search finds such a form is partly chance, and can make similar precursors' binding differ by over 2 eV. The precursor's carbon has no sink in the model's main runs, so any that stays shuts the face, and limits the growth by assumption. A lack of deposition by the precursor alone, or a window's upper end, is therefore no sign that it's stable. In the other limit, if its carbon can also become graphite with no barrier, which may be too easy, the precursor alone first goes on depositing at 475 °C in rev-vdW-DF2. Only bare C atoms and chains become graphite, so any other fragments can jam the face, and delay that by over 100 K.", "rev-vdW-DF2": 748.0, "r²SCAN+rVV10": 773.0, "optB88-vdW": 748.0, "RPBE": 798.0}, {"member": "Cu(acac)2", "note": "No temperature can be given in rev-vdW-DF2, r²SCAN+rVV10, optB88-vdW and RPBE. Any metal from the precursor by itself grows at this compound face's rates, though it would soon cover the face, so such growth may be false. As the precursor lands, a ligand already lets go of much of its hold on the metal, so its binding includes that, and its first barriers aren't those of the whole molecule. Whether a search finds such a form is partly chance, and can make similar precursors' binding differ by over 2 eV. The precursor's carbon has no sink in the model's main runs, so any that stays shuts the face, and limits the growth by assumption. A lack of deposition by the precursor alone, or a window's upper end, is therefore no sign that it's stable. In the other limit, if its carbon can also become graphite with no barrier, which may be too easy, the precursor alone still stops up to 650 °C in rev-vdW-DF2. Other residues, or fragments that don't reach bare C, can still shut the face, so that is no sign of stability either. Near or below the simulated amounts of O*, DFT's layers rebuild the face or react, so their saturation is unsure, and a real face may go on reacting."}, {"member": "Cu(dmap)2", "note": "With shared crowding, 548 K. Any metal from the precursor by itself grows at this compound face's rates, though it would soon cover the face, so such growth may be false. As the precursor lands, a ligand already lets go of much of its hold on the metal, so its binding includes that, and its first barriers aren't those of the whole molecule. Whether a search finds such a form is partly chance, and can make similar precursors' binding differ by over 2 eV. The precursor's carbon has no sink in the model's main runs, so any that stays shuts the face, and limits the growth by assumption. A lack of deposition by the precursor alone, or a window's upper end, is therefore no sign that it's stable. In the other limit, if its carbon can also become graphite with no barrier, which may be too easy, the precursor alone first goes on depositing at 175 °C in rev-vdW-DF2. Only bare C atoms and chains become graphite, so any other fragments can jam the face, and delay that by over 100 K. Near or below the simulated amounts of O*, DFT's layers rebuild the face or react, so their saturation is unsure, and a real face may go on reacting.", "rev-vdW-DF2": 448.0, "r²SCAN+rVV10": 473.0, "optB88-vdW": 473.0, "RPBE": 473.0}, {"member": "Cu(hfac)(cod)", "note": "No temperature can be given in rev-vdW-DF2, r²SCAN+rVV10, optB88-vdW and RPBE. As the precursor lands, a ligand already lets go of much of its hold on the metal, so its binding includes that, and its first barriers aren't those of the whole molecule. Whether a search finds such a form is partly chance, and can make similar precursors' binding differ by over 2 eV. The precursor's carbon has no sink in the model's main runs, so any that stays shuts the face, and limits the growth by assumption. A lack of deposition by the precursor alone, or a window's upper end, is therefore no sign that it's stable. In the other limit, if its carbon can also become graphite with no barrier, which may be too easy, the precursor alone still stops up to 650 °C in rev-vdW-DF2. Other residues, or fragments that don't reach bare C, can still shut the face, so that is no sign of stability either. Near or below the simulated amounts of F*, DFT's layers rebuild the face or react, so their saturation is unsure, and a real face may go on reacting."}, {"member": "Cu(hfac)(vtms)", "note": "No temperature can be given in rev-vdW-DF2, r²SCAN+rVV10, optB88-vdW and RPBE. As the precursor lands, a ligand already lets go of much of its hold on the metal, so its binding includes that, and its first barriers aren't those of the whole molecule. Whether a search finds such a form is partly chance, and can make similar precursors' binding differ by over 2 eV. The precursor's carbon has no sink in the model's main runs, so any that stays shuts the face, and limits the growth by assumption. A lack of deposition by the precursor alone, or a window's upper end, is therefore no sign that it's stable. In the other limit, if its carbon can also become graphite with no barrier, which may be too easy, the precursor alone still stops up to 650 °C in rev-vdW-DF2. Other residues, or fragments that don't reach bare C, can still shut the face, so that is no sign of stability either. Near or below the simulated amounts of F*, DFT's layers rebuild the face or react, so their saturation is unsure, and a real face may go on reacting."}, {"member": "Cu(hfac)2", "note": "No temperature can be given in rev-vdW-DF2, r²SCAN+rVV10, optB88-vdW and RPBE. As the precursor lands, a ligand already lets go of much of its hold on the metal, so its binding includes that, and its first barriers aren't those of the whole molecule. Whether a search finds such a form is partly chance, and can make similar precursors' binding differ by over 2 eV. The precursor's carbon has no sink in the model's main runs, so any that stays shuts the face, and limits the growth by assumption. A lack of deposition by the precursor alone, or a window's upper end, is therefore no sign that it's stable. In the other limit, if its carbon can also become graphite with no barrier, which may be too easy, the precursor alone still stops up to 650 °C in rev-vdW-DF2. Other residues, or fragments that don't reach bare C, can still shut the face, so that is no sign of stability either. Near or below the simulated amounts of F*, DFT's layers rebuild the face or react, so their saturation is unsure, and a real face may go on reacting."}, {"member": "[Cu(Me-amd)]2", "note": "Any metal from the precursor by itself grows at this compound face's rates, though it would soon cover the face, so such growth may be false. As the precursor lands, a ligand already lets go of much of its hold on the metal, so its binding includes that, and its first barriers aren't those of the whole molecule. Whether a search finds such a form is partly chance, and can make similar precursors' binding differ by over 2 eV. The precursor's carbon has no sink in the model's main runs, so any that stays shuts the face, and limits the growth by assumption. A lack of deposition by the precursor alone, or a window's upper end, is therefore no sign that it's stable. In the other limit, if its carbon can also become graphite with no barrier, which may be too easy, the precursor alone first goes on depositing at 225 °C in rev-vdW-DF2. Only bare C atoms and chains become graphite, so any other fragments can jam the face, and delay that by over 100 K.", "rev-vdW-DF2": 498.0, "r²SCAN+rVV10": 548.0, "optB88-vdW": 498.0, "RPBE": 523.0}, {"member": "[Cu(iPr-amd)]2", "note": "With shared crowding, 823 K. Any metal from the precursor by itself grows at this compound face's rates, though it would soon cover the face, so such growth may be false. As the precursor lands, a ligand already lets go of much of its hold on the metal, so its binding includes that, and its first barriers aren't those of the whole molecule. Whether a search finds such a form is partly chance, and can make similar precursors' binding differ by over 2 eV. The precursor's carbon has no sink in the model's main runs, so any that stays shuts the face, and limits the growth by assumption. A lack of deposition by the precursor alone, or a window's upper end, is therefore no sign that it's stable. In the other limit, if its carbon can also become graphite with no barrier, which may be too easy, the precursor alone first goes on depositing at 525 °C in rev-vdW-DF2. Only bare C atoms and chains become graphite, so any other fragments can jam the face, and delay that by over 100 K.", "rev-vdW-DF2": 798.0, "r²SCAN+rVV10": 823.0, "optB88-vdW": 773.0, "RPBE": 723.0}], "agreement": {"margin": 25.0, "all methods but RPBE": {"on_each_member's_sign": {"agree": 4, "disagree": 0}, "on_each_pair's_order": {"agree": 4, "disagree": 0, "too_close_to_tell": 2}}, "all methods": {"on_each_member's_sign": {"agree": 4, "disagree": 0}, "on_each_pair's_order": {"agree": 4, "disagree": 1, "too_close_to_tell": 1}}, "r²SCAN+rVV10 against rev-vdW-DF2": {"on_each_member's_sign": {"agree": 4, "disagree": 0}, "on_each_pair's_order": {"agree": 6, "disagree": 0}, "mean_difference": 31.2, "mean_absolute_difference_as_percent_of_the_mean_size": 5.0, "mean_absolute_difference_in_changes_between_members_as_percent_of_their_mean_size": 5.8}, "optB88-vdW against rev-vdW-DF2": {"on_each_member's_sign": {"agree": 4, "disagree": 0}, "on_each_pair's_order": {"agree": 4, "disagree": 0, "too_close_to_tell": 2}, "mean_difference": 0.0, "mean_absolute_difference_as_percent_of_the_mean_size": 2.0, "mean_absolute_difference_in_changes_between_members_as_percent_of_their_mean_size": 11.5}, "RPBE against rev-vdW-DF2": {"on_each_member's_sign": {"agree": 4, "disagree": 0}, "on_each_pair's_order": {"agree": 5, "disagree": 1}, "mean_difference": 6.25, "mean_absolute_difference_as_percent_of_the_mean_size": 7.0, "mean_absolute_difference_in_changes_between_members_as_percent_of_their_mean_size": 28.8}}}, {"quantity": "the width of the film's window of self-limited growth up to 400 °C, in K (25 for each temperature in it)", "methods_and_checks": ["Our own mean-field simulations of thermal ALD on one face of the film, every 25 °C from 50 to 650 °C, with rate constants from plane-wave DFT: rev-vdW-DF2's structures and vibrations, and each functional's single points. Doses are 10 Pa of the precursor for 2 s and 100 Pa of each co-reactant for 10 s. optB88-vdW is close kin to rev-vdW-DF2, and RPBE has no dispersion, which can give a molecule a false barrier to landing. The model has only the film's own surface and buries free carbon only where a quantity says so, so it can miss the decomposition that ends a real window. It assumes that by-products never return, so that an uphill cycle can run, that a dose of Si or B limits itself, and that just one layer of a compound film can react in a cycle, and mixes freely. It also assumes that H and a co-reactant's own species don't crowd the precursor's, though in DFT's layers they do. Many windows rest on that, so a note gives rev-vdW-DF2's value with shared crowding where it differs. Each cycle has its own list of steps, whose choice can change a carbon-bearing precursor's growth hundreds of times, and decide whether there is any. A full layer can jam, since a step's products need their whole size in it, which can give a false lack of growth. Growth can be very sensitive to those sizes: making one residue 7% smaller cut one cycle's a hundredfold, and giving fragments that differ only in H their own sizes, in place of one, moved some onsets by over 200 K, in several functionals alike. Growth counts as the film's where it's near its composition, the precursor doesn't go on depositing with its residues, and no one foreign solid stays favoured, with over one atom a nm² of its foreign elements on the face, through all the doses (in unlimited growth, the precursor's) of the last cycle, or of most of the last ones where they swing. One usually is after some dose, so a real film may be impure. Growth doesn't count as self-limited where a longer dose of the precursor, or of a co-reactant with Al or Zn, was found to raise the deposit steeply, to several layers. All four functionals put every checked deposition from a halide, a carbonyl or RuO4 too far uphill, by about half of its enthalpy's mean size, so a lack of growth, or etching, may be false even where they agree. This model missed our pass mark against published processes (70% of each outcome right, and temperatures within 50 K, better than guessing their median and 75% in order). So did an earlier version, whose cases guided its changes. It ran at its own doses, on flat faces, and is fitted to no case, but wasn't built blind to any. Growth counted, self-limited or not, at any temperature that the paper tried, unless one foreign solid stayed favoured. The figures are rev-vdW-DF2's. Its new cases are too few for a pass. Of 6 processes that grew the metal, it grew it in 3, but all of those are just old cases with one more dose. In 6 that grew an oxide or a nitride, it grew no metal, but nothing else either. For 7 precursors, its temperatures of decomposition were a mean 219 K from the published ones (42% of the absolute temperature; +162 K with its sign), or 120 K (23%; +40 K) if their carbon can become graphite, against 85 K for guessing their median. Many of the published ones are only upper bounds, and one is disputed. On the old cases, which are no test of the changes, it grew the metal in 19 of the 24 that did (RPBE in 4, and rev-vdW-DF2 in 2 if every adsorbate crowds every other), and wrongly in 3 of the 11 that didn't. It was off by 78 K (16%; +58 K) in 18 lowest reported temperatures of growth, against 47 K for guessing, and by 267 K (50%; +255 K) in 8 of decomposition, or 126 K (24%; +37 K) with graphite, against 86 K. Temperatures outside 50 to 650 °C count as those ends, and without graphite 9 of the 15 precursors didn't decompose below 650 °C. Most of the processes that grew the metal burn the ligands of Ru, Rh or Ir, and none confirms the model's growth from a chloride, or of a silicide or an aluminide. The model also missed our pass mark on published processes for Co, Cu, Ni, Pt, W and four nitrides, with no silicide or aluminide among them. They were listed beforehand, but the model was then changed after runs on closely related cycles, and a few weren't calculated. In rev-vdW-DF2 it grew the metal in 13 of 15 that did (7 if every adsorbate crowds every other, and 4 in RPBE), though two of those were only a Cu precursor's own decomposition. The count stayed at 13 until more of nitrogen's steps were added, which made it 14, but that came after these results had been seen, so the gain is no test. It grew the metal in just 2 of 12 more that had been set aside as poorer tests. It grew a conducting nitride in 2 of 10 that did, and only from 450 °C. Of 28 that gave an oxide, another nitride or nothing, it wrongly grew the conductor in 11 (4 with that crowding), and nothing in 14. With O₂ or O₃ as the only co-reactant, all 12 processes of Co, Cu, Ni and W really gave oxides, but it gave the metal in 7. It was off by a mean 122 K (23% of the absolute temperature; +89 K with its sign) in 11 lowest reported temperatures of growth, most of all on the nitrides, against 79 K for guessing their median. In 11 temperatures of decomposition, many only bounds and none on Cu or Ni, it was off by 264 K (51%; +264 K), or 135 K (26%; +84 K) with graphite, against 66 K. Those figures count as 650 °C the 2 that didn't grow below that, and the 7 that didn't decompose (1 with graphite)."], "members": [{"member": "Cu(P(CH3)3)(acac)", "note": "Any metal from the precursor by itself grows at this compound face's rates, though it would soon cover the face, so such growth may be false. The precursor's carbon has no sink in the model's main runs, so any that stays shuts the face, and limits the growth by assumption. A lack of deposition by the precursor alone, or a window's upper end, is therefore no sign that it's stable. In the other limit, if its carbon can also become graphite with no barrier, which may be too easy, the precursor alone still stops up to 650 °C in rev-vdW-DF2. Other residues, or fragments that don't reach bare C, can still shut the face, so that is no sign of stability either. Near or below the simulated amounts of O*, DFT's layers rebuild the face or react, so their saturation is unsure, and a real face may go on reacting.", "rev-vdW-DF2": 0.0, "r²SCAN+rVV10": 0.0, "optB88-vdW": 0.0, "RPBE": 0.0}, {"member": "Cu(P(CH3)3)Cp", "note": "As the precursor lands, a ligand already lets go of much of its hold on the metal, so its binding includes that, and its first barriers aren't those of the whole molecule. Whether a search finds such a form is partly chance, and can make similar precursors' binding differ by over 2 eV. The precursor's carbon has no sink in the model's main runs, so any that stays shuts the face, and limits the growth by assumption. A lack of deposition by the precursor alone, or a window's upper end, is therefore no sign that it's stable. In the other limit, if its carbon can also become graphite with no barrier, which may be too easy, the precursor alone first goes on depositing at 475 °C in rev-vdW-DF2. Only bare C atoms and chains become graphite, so any other fragments can jam the face, and delay that by over 100 K. At 300 to 400 °C in optB88-vdW the cycles don't settle, but swing, and their mean is given. Such swings need the model's uniform layer, and may not be real. In rev-vdW-DF2 at 325 to 400 °C a dose converts or removes nearly all of the main solid in the one layer within reach, so with a deeper reach it might go on.", "rev-vdW-DF2": 0.0, "r²SCAN+rVV10": 0.0, "optB88-vdW": 0.0, "RPBE": 0.0}, {"member": "Cu(acac)2", "note": "Any metal from the precursor by itself grows at this compound face's rates, though it would soon cover the face, so such growth may be false. As the precursor lands, a ligand already lets go of much of its hold on the metal, so its binding includes that, and its first barriers aren't those of the whole molecule. Whether a search finds such a form is partly chance, and can make similar precursors' binding differ by over 2 eV. The precursor's carbon has no sink in the model's main runs, so any that stays shuts the face, and limits the growth by assumption. A lack of deposition by the precursor alone, or a window's upper end, is therefore no sign that it's stable. In the other limit, if its carbon can also become graphite with no barrier, which may be too easy, the precursor alone still stops up to 650 °C in rev-vdW-DF2. Other residues, or fragments that don't reach bare C, can still shut the face, so that is no sign of stability either. Near or below the simulated amounts of O*, DFT's layers rebuild the face or react, so their saturation is unsure, and a real face may go on reacting.", "rev-vdW-DF2": 0.0, "r²SCAN+rVV10": 0.0, "optB88-vdW": 0.0, "RPBE": 0.0}, {"member": "Cu(dmap)2", "note": "Any metal from the precursor by itself grows at this compound face's rates, though it would soon cover the face, so such growth may be false. As the precursor lands, a ligand already lets go of much of its hold on the metal, so its binding includes that, and its first barriers aren't those of the whole molecule. Whether a search finds such a form is partly chance, and can make similar precursors' binding differ by over 2 eV. The precursor's carbon has no sink in the model's main runs, so any that stays shuts the face, and limits the growth by assumption. A lack of deposition by the precursor alone, or a window's upper end, is therefore no sign that it's stable. In the other limit, if its carbon can also become graphite with no barrier, which may be too easy, the precursor alone first goes on depositing at 175 °C in rev-vdW-DF2. Only bare C atoms and chains become graphite, so any other fragments can jam the face, and delay that by over 100 K. At 150 °C in rev-vdW-DF2, where no growth is given, Cu starts to deposit within 200 more cycles, though perhaps not as the pure film. A functional was run so long at one temperature at most, so growth may start late at others too. In rev-vdW-DF2 at 250 to 300 °C a dose converts or removes nearly all of the main solid in the one layer within reach, so with a deeper reach it might go on. Near or below the simulated amounts of O*, DFT's layers rebuild the face or react, so their saturation is unsure, and a real face may go on reacting.", "rev-vdW-DF2": 0.0, "r²SCAN+rVV10": 0.0, "optB88-vdW": 0.0, "RPBE": 0.0}, {"member": "Cu(hfac)(cod)", "note": "As the precursor lands, a ligand already lets go of much of its hold on the metal, so its binding includes that, and its first barriers aren't those of the whole molecule. Whether a search finds such a form is partly chance, and can make similar precursors' binding differ by over 2 eV. The precursor's carbon has no sink in the model's main runs, so any that stays shuts the face, and limits the growth by assumption. A lack of deposition by the precursor alone, or a window's upper end, is therefore no sign that it's stable. In the other limit, if its carbon can also become graphite with no barrier, which may be too easy, the precursor alone still stops up to 650 °C in rev-vdW-DF2. Other residues, or fragments that don't reach bare C, can still shut the face, so that is no sign of stability either. Near or below the simulated amounts of F*, DFT's layers rebuild the face or react, so their saturation is unsure, and a real face may go on reacting.", "rev-vdW-DF2": 0.0, "r²SCAN+rVV10": 0.0, "optB88-vdW": 0.0, "RPBE": 0.0}, {"member": "Cu(hfac)(vtms)", "note": "As the precursor lands, a ligand already lets go of much of its hold on the metal, so its binding includes that, and its first barriers aren't those of the whole molecule. Whether a search finds such a form is partly chance, and can make similar precursors' binding differ by over 2 eV. The precursor's carbon has no sink in the model's main runs, so any that stays shuts the face, and limits the growth by assumption. A lack of deposition by the precursor alone, or a window's upper end, is therefore no sign that it's stable. In the other limit, if its carbon can also become graphite with no barrier, which may be too easy, the precursor alone still stops up to 650 °C in rev-vdW-DF2. Other residues, or fragments that don't reach bare C, can still shut the face, so that is no sign of stability either. Near or below the simulated amounts of F*, DFT's layers rebuild the face or react, so their saturation is unsure, and a real face may go on reacting.", "rev-vdW-DF2": 0.0, "r²SCAN+rVV10": 0.0, "optB88-vdW": 0.0, "RPBE": 0.0}, {"member": "Cu(hfac)2", "note": "As the precursor lands, a ligand already lets go of much of its hold on the metal, so its binding includes that, and its first barriers aren't those of the whole molecule. Whether a search finds such a form is partly chance, and can make similar precursors' binding differ by over 2 eV. The precursor's carbon has no sink in the model's main runs, so any that stays shuts the face, and limits the growth by assumption. A lack of deposition by the precursor alone, or a window's upper end, is therefore no sign that it's stable. In the other limit, if its carbon can also become graphite with no barrier, which may be too easy, the precursor alone still stops up to 650 °C in rev-vdW-DF2. Other residues, or fragments that don't reach bare C, can still shut the face, so that is no sign of stability either. Near or below the simulated amounts of F*, DFT's layers rebuild the face or react, so their saturation is unsure, and a real face may go on reacting.", "rev-vdW-DF2": 0.0, "r²SCAN+rVV10": 0.0, "optB88-vdW": 0.0, "RPBE": 0.0}, {"member": "[Cu(Me-amd)]2", "note": "Any metal from the precursor by itself grows at this compound face's rates, though it would soon cover the face, so such growth may be false. As the precursor lands, a ligand already lets go of much of its hold on the metal, so its binding includes that, and its first barriers aren't those of the whole molecule. Whether a search finds such a form is partly chance, and can make similar precursors' binding differ by over 2 eV. The precursor's carbon has no sink in the model's main runs, so any that stays shuts the face, and limits the growth by assumption. A lack of deposition by the precursor alone, or a window's upper end, is therefore no sign that it's stable. In the other limit, if its carbon can also become graphite with no barrier, which may be too easy, the precursor alone first goes on depositing at 225 °C in rev-vdW-DF2. Only bare C atoms and chains become graphite, so any other fragments can jam the face, and delay that by over 100 K. In rev-vdW-DF2 at 200, 250 and 375 to 400 °C a dose converts or removes nearly all of the main solid in the one layer within reach, so with a deeper reach it might go on.", "rev-vdW-DF2": 0.0, "r²SCAN+rVV10": 0.0, "optB88-vdW": 0.0, "RPBE": 0.0}, {"member": "[Cu(iPr-amd)]2", "note": "Any metal from the precursor by itself grows at this compound face's rates, though it would soon cover the face, so such growth may be false. As the precursor lands, a ligand already lets go of much of its hold on the metal, so its binding includes that, and its first barriers aren't those of the whole molecule. Whether a search finds such a form is partly chance, and can make similar precursors' binding differ by over 2 eV. The precursor's carbon has no sink in the model's main runs, so any that stays shuts the face, and limits the growth by assumption. A lack of deposition by the precursor alone, or a window's upper end, is therefore no sign that it's stable. In the other limit, if its carbon can also become graphite with no barrier, which may be too easy, the precursor alone first goes on depositing at 525 °C in rev-vdW-DF2. Only bare C atoms and chains become graphite, so any other fragments can jam the face, and delay that by over 100 K. At 300 to 325 °C in optB88-vdW the cycles don't settle, but swing, and their mean is given. Such swings need the model's uniform layer, and may not be real.", "rev-vdW-DF2": 0.0, "r²SCAN+rVV10": 0.0, "optB88-vdW": 0.0, "RPBE": 0.0}, {"member": "[CuCl]3", "note": "For this halide the functionals may err downhill. rev-vdW-DF2's enthalpy of 1/4 [CuCl]4(g) → Cu(s) + 1/2 Cl2(g) at 25 °C is 0.72 eV, 28% under ωB97M-V's 1.00 (which uses the metal's measured sublimation), and optB88-vdW's is near it. So their growth, above all by the precursor alone, may be false or begin too cold. Any metal from the precursor by itself grows at this compound face's rates, though it would soon cover the face, so such growth may be false. In rev-vdW-DF2 CuCl's dose is over 10,000 times its vapour pressure at 50 °C, so it would probably just condense there. The model doesn't let it, so any growth there may be false. At 275 °C in r²SCAN+rVV10 the cycles don't settle, but swing, and their mean is given. Such swings need the model's uniform layer, and may not be real. In rev-vdW-DF2 at 200 to 400 °C a dose converts or removes nearly all of the main solid in the one layer within reach, so with a deeper reach it might go on. Near or below the simulated amounts of Cl*, DFT's layers rebuild the face or react, so their saturation is unsure, and a real face may go on reacting.", "rev-vdW-DF2": 0.0, "r²SCAN+rVV10": 0.0, "optB88-vdW": 0.0, "RPBE": 0.0}, {"member": "[CuI]3", "note": "For this halide the functionals may err downhill. rev-vdW-DF2's enthalpy of 1/4 [CuI]4(g) → Cu(s) + 1/2 I2(g) at 25 °C is 0.16 eV, 62% under ωB97M-V's 0.42 (which uses the metal's measured sublimation), and optB88-vdW's is near it. So their growth, above all by the precursor alone, may be false or begin too cold. Any metal from the precursor by itself grows at this compound face's rates, though it would soon cover the face, so such growth may be false. In rev-vdW-DF2 CuI's dose is over 10,000 times its vapour pressure at 50 to 175 °C, so it would probably just condense there. The model doesn't let it, so any growth there may be false.", "rev-vdW-DF2": 0.0, "r²SCAN+rVV10": 0.0, "optB88-vdW": 0.0, "RPBE": 0.0}], "agreement": {"margin": 25.0, "all methods but RPBE": {"on_each_member's_sign": {"agree": 0, "disagree": 0, "too_close_to_tell": 11}, "on_each_pair's_order": {"agree": 0, "disagree": 0, "too_close_to_tell": 55}}, "all methods": {"on_each_member's_sign": {"agree": 0, "disagree": 0, "too_close_to_tell": 11}, "on_each_pair's_order": {"agree": 0, "disagree": 0, "too_close_to_tell": 55}}, "r²SCAN+rVV10 against rev-vdW-DF2": {"on_each_member's_sign": {"agree": 0, "disagree": 0, "too_close_to_tell": 11}, "on_each_pair's_order": {"agree": 0, "disagree": 0, "too_close_to_tell": 55}, "mean_difference": 0.0, "mean_absolute_difference_as_percent_of_the_mean_size": null, "mean_absolute_difference_in_changes_between_members_as_percent_of_their_mean_size": null}, "optB88-vdW against rev-vdW-DF2": {"on_each_member's_sign": {"agree": 0, "disagree": 0, "too_close_to_tell": 11}, "on_each_pair's_order": {"agree": 0, "disagree": 0, "too_close_to_tell": 55}, "mean_difference": 0.0, "mean_absolute_difference_as_percent_of_the_mean_size": null, "mean_absolute_difference_in_changes_between_members_as_percent_of_their_mean_size": null}, "RPBE against rev-vdW-DF2": {"on_each_member's_sign": {"agree": 0, "disagree": 0, "too_close_to_tell": 11}, "on_each_pair's_order": {"agree": 0, "disagree": 0, "too_close_to_tell": 55}, "mean_difference": 0.0, "mean_absolute_difference_as_percent_of_the_mean_size": null, "mean_absolute_difference_in_changes_between_members_as_percent_of_their_mean_size": null}}}]}